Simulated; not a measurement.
{"reaction": "Hf(C2H5)F3 + Zn(C2H5)2 → Hf(C2H5)2F2 + Zn(C2H5)F", "what": "Exchange of ligands in the gas: F on Hf changes places with C2H5 on the Zn of Zn(C2H5)2.", "about": "One reaction of two uncharged molecules in the gas. The first is a precursor for atomic layer or chemical vapour deposition, a fragment of one or the product of its earlier exchanges, and the other a co-reactant, etchant, by-product or radical that it may meet. Such reactions run where doses overlap, and are only analogues of those on a surface. The reaction was listed by rule, so the same pair may react faster in another way, and its molecules may never have been made. Each is taken as a monomer, though some, such as BH3 and many of Al's, dimerise. Formulas show which atoms are joined, and no multiple bonds.", "method": {"program": "PySCF 2.15.1, in Gaussian basis sets with density fitting. Elements beyond Kr have scalar-relativistic core potentials, and lighter ones no relativity.", "search": "The learned potential OrbMol-v2 searched each molecule's shapes, conformers and spins. It sought the path from random guesses with the bonds half made, and by drawing the free molecules together, and followed each saddle down on both sides. Isomers of one complex are taken to interconvert freely.", "structures": "The lowest few forms of each molecule and the lowest path's saddles were relaxed in ωB97X-D3(BJ), in def2-TZVP with def2-SVP on C and H. So were that path's intermediates, and the reactants' complex and the deepest one where the potential binds them by over 34 kJ/mol, in one whole spin. That functional also gave the harmonic vibrations (by finite differences), the dipoles, the Mayer bond orders and the Hirshfeld charges, whose free atoms are spherical, spin-restricted Hartree–Fock ones.", "energies": "Single points on those structures in def2-TZVPD, with no counterpoise correction. ωB97M-V is the main method, and each molecule has the spin that is lowest in it. Open shells are unrestricted, and so is a singlet saddle, pair's complex or molecule with a partly filled d shell, where ωB97X-D3(BJ) finds that lower. Those states were tested for stability only in that functional, from which the others start. The d⁰ molecules of Cr, Ru and Os were tested too, unless a doubt says otherwise, but are taken as open shells only where all four functionals prefer that by 8 kJ/mol or more, since exact exchange favours it. Other singlet molecules are restricted and untested. r²SCAN has no exact exchange, and usually puts barriers too low. Spin–orbit coupling is left out, but for the levels of free O, OH and halogen atoms, which are from separate first-order PBE0 runs in our DFT code.", "CCSD(T)": "On restricted Hartree–Fock orbitals with a frozen core, in def2-TZVPP, plus MP2's change on going to def2-QZVPP. It isn't extrapolated to a complete basis. Transition metals' outer s and p shells, and the d shells of Ga to Br and In to I, are correlated in these valence bases with no counterpoise correction, which overbinds their saddles and complexes (by up to 26 kJ/mol, or 39%, in a few tests in MP2).", "thermal_terms": "Ideal gases at 1 bar, of rigid rotors with unscaled harmonic vibrations, each in one conformer. The entropy of modes under about 100 cm⁻¹ is damped by Grimme's formula. All the methods share these terms.", "rates": "Transition-state theory from the free reactants over each saddle, with Eckart's tunnelling. That is in series with their meeting, as hard spheres 5 Å across, and with the products' parting, by detailed balance with such a meeting (or for a single product, with its falling apart at kT/h). They're forward rates, in the limit of high pressure, with any complex in a steady state. An error of 10 kJ/mol changes one eightfold at 300 °C. The shared entropies' error can be tenfold too, and isn't in the spread."}, "known_errors": ["Against measurements on small molecules, ωB97M-V missed three of our five marks. Its reaction enthalpies are off by 7 kJ/mol on average (8%) in 27 cases with no transition metal, which passed, and by 20 (24%) in 14 with one, which missed. Its 16 rates of abstraction are off threefold on average, which passed. Its 12 other rates are off twentyfold, and their changes between like cases by 106%, which missed. The worst are its only two of transition metals: Ti(NMe2)4 with NH3 is ten million times too slow, for no known reason, and Fe(CO)4 with H2, which changes spin, 20,000 times too fast. Its 20 activation energies are off by 7 kJ/mol (42%), which missed. In that order CCSD(T), which lacks that Ti case, is off by 6%, 16%, elevenfold, eightfold and 21%. Four more cases have no calculated rate. Nearly all the rates are of silanes and germanes, and none is of Mo, W, Ru, Rh or Ir, nor of an exchange between centres, a silylation, an addition to an oxo or a transfer of O.", "In 47 random cases with a rate, most of them small, a separate search from other random starts gave one over ten times higher in 1 (2%), by 300,000 times, and over ten times lower in 2.", "DFT refines only the potential's lowest saddle for a stage, unless that fails. "], "molecules": {"Hf(C2H5)F3": {"spin": "singlet", "reacting_bonds": ["Hf–F 1.91 Å, order 0.97"], "charges_e": ["Hf +0.95"], "dipole_D": 1.25, "symmetry_number": 1}, "Zn(C2H5)2": {"spin": "singlet", "reacting_bonds": ["Zn–C 1.96 Å, order 0.97"], "charges_e": ["Zn +0.48"], "dipole_D": 0.13, "symmetry_number": 2}, "Hf(C2H5)2F2": {"spin": "singlet", "reacting_bonds": ["Hf–C 2.21 Å, order 0.99"], "charges_e": ["Hf +0.86"], "dipole_D": 1.62, "symmetry_number": 2}, "Zn(C2H5)F": {"spin": "singlet", "reacting_bonds": ["Zn–F 1.76 Å, order 0.79"], "charges_e": ["Zn +0.56"], "dipole_D": 2.9, "symmetry_number": 1}}, "reaction_enthalpy_at_298_K_kJ_mol": {"ωB97M-V": 112.2, "PW6B95-D3(BJ)": 109.3, "PBE0-D3(BJ)": 110.7, "r²SCAN-D4": 113.2, "CCSD(T)": 119.2, "range": "9.9 kJ/mol, 9% of their mean size", "signs": "agree"}, "of_which_zero_point_kJ_mol": -2.2, "reaction_entropy_at_298_K_J_mol_K": -0.6, "ωB97M-V_reaction_free_energy_at_1_bar_kJ_mol": {"100 °C": 112.5, "200 °C": 112.6, "300 °C": 112.7, "400 °C": 112.8}, "paths": [{"whole_spin": "singlet", "tries": 91, "path": "The lowest found. A lower one may exist.", "stages": [{"no_barrier": "On the potential the free products can fall together into the reactants' complex with no barrier. ωB97X-D3(BJ) single points at 26 places on that approach, from +3 to -161 kJ/mol over those molecules in their lowest spins, show none over 4 kJ/mol, though one between two of them wouldn't show, and that functional and basis tend to bind more than ωB97M-V does."}], "lowest_complexes_found": [{"what": "the reactants' complex", "enthalpy_over_the_free_reactants_at_298_K_kJ_mol": {"ωB97M-V": -26.0, "PW6B95-D3(BJ)": -27.6, "PBE0-D3(BJ)": -18.4, "r²SCAN-D4": -26.5, "range": "9.2 kJ/mol, 37% of their mean size", "signs": "agree"}, "entropy_at_298_K_J_mol_K": -185.8, "parting": ["Hf–F 1.93 Å, order 0.89", "Zn–C 1.99 Å, order 0.85"], "forming": ["Hf–C 2.82 Å, order 0.14", "Zn–F 2.69 Å, order 0.06"], "charge_on_the_first_reactants_atoms_e": -0.15}]}], "rates": {"no_saddle": "The methods enter only by the reaction's free energy, so their agreement says nothing of the rate's error.", "°C": [100, 200, 300, 400], "log10_rate_constant_cm3_per_molecule_and_s": {"ωB97M-V": [-25.4, -22.0, -19.8, -18.2], "PW6B95-D3(BJ)": [-24.9, -21.7, -19.5, -18.0], "PBE0-D3(BJ)": [-25.1, -21.8, -19.6, -18.1], "r²SCAN-D4": [-25.5, -22.1, -19.9, -18.3], "CCSD(T)": [-26.3, -22.8, -20.4, -18.8], "range": [1.4, 1.1, 0.9, 0.8]}, "ωB97M-V_log10_chance_per_collision": [-15.7, -12.4, -10.3, -8.7], "ωB97M-V_limited_at_300_°C_by": "the products' parting, so this is only a ceiling, and the need to line up can make the real rate far lower"}, "run_times": ["search over shapes, conformers and spins, with the learned potential OrbMol-v2, 4 runs (9 to 17 atoms): 17 to 50 s each on 4 vCPUs (AMD EPYC, Intel Xeon).", "ωB97X-D3(BJ) relaxations and vibrations, and single points in four functionals, in PySCF, 3 runs (11 to 17 atoms): 303 to 622 s each on 8 vCPUs (AMD EPYC).", "ωB97X-D3(BJ) relaxations and vibrations, and single points in four functionals, in PySCF (9 atoms): 162 s on 4 vCPUs (AMD EPYC).", "search for a reaction's path, with the learned potential OrbMol-v2 (26 atoms): 852 s on 16 vCPUs (AMD EPYC).", "ωB97X-D3(BJ) single points along a path, in PySCF (26 atoms): 532 s on 16 vCPUs (AMD EPYC).", "ωB97X-D3(BJ) relaxation of a complex, its vibrations, and single points in four functionals, in PySCF (26 atoms): 2,678 s on 16 vCPUs (AMD EPYC).", "CCSD(T) in a triple-zeta basis, and MP2 in that and a quadruple-zeta one, in PySCF, 2 runs (11 to 15 atoms): 665 to 1,568 s each on 16 vCPUs (AMD EPYC, Intel Xeon).", "CCSD(T) in a triple-zeta basis, and MP2 in that and a quadruple-zeta one, in PySCF (17 atoms): 3,646 s on 32 vCPUs (AMD EPYC).", "CCSD(T) in a triple-zeta basis, and MP2 in that and a quadruple-zeta one, in PySCF (9 atoms): 430 s on 8 vCPUs (AMD EPYC)."]}